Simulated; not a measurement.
{"formula": "Ag2Ru2O7", "space_group": "Fd-3m", "property": "orbital make-up of the electronic states", "method": {"name": "r²SCAN, with Löwdin's projections of the states", "program": "our DFT code", "known_error": "In our tests on 61 crystals, our DFT code and VASP agreed within 0.05 eV on a centre and 1 point on a share nine times in ten, but another choice of orbitals often changes a share by 10 to 60% of itself, and typically moves a centre by 0.1 eV, or by 0.3 for an early metal's d and 0.7 for a metal's p."}, "notes": ["Our DFT code projects the states on free atoms' orbitals, made orthogonal by Löwdin's method, and our own script averages over energy, so counts and shares are approximate.", "A shell's centre is the mean energy of the middle 80% of its filled states, over all its element's atoms, and its marks are the means around their 10% and 90% points. Its count includes its share of the bonds, so a formally empty shell has one too.", "What a shell has below the lowest energy that is counted, as in the 2s bands of N, O and F, is left out, so its count can be short.", "Energies are from the Fermi level, and states are counted down to −12 eV. A shell may have gaps between its marks, so its centre is a mean and needn't be a level. Weight in a distant band can pull a mark far out, and the centre too.", "Densities of states are of both spins, and are converged to about 5%, except beside narrow peaks and in dips. Those at the Fermi level are averaged over about 0.1 eV, so beside a steep edge they take in its tail.", "The rest of the states lies in shells that aren't named, such as most elements' outer s, or in no orbital, as between the atoms. Most metals' empty p shells aren't projected on, so their neighbours' counts and shares take in part of that weight.", "The remaining notes are on the crystal's structure and ground state.", "Without a U, r²SCAN can turn an insulating oxide or halide with moments into a metal.", "r²SCAN can give a metal moments that are too large, or that the real one lacks, and can choose the wrong order."], "caution": "The crystal's structure or ground state is in some doubt; see the notes after the results.", "values": {"filled_shells": {"Ag 4d": {"electrons_per_atom": 9.5, "centre_eV": -2.69, "lower_mark_eV": -4.7, "upper_mark_eV": -1.1}, "Ru 4d": {"electrons_per_atom": 5.6, "centre_eV": -4.45, "lower_mark_eV": -7.4, "upper_mark_eV": -0.6}, "O 2p": {"electrons_per_atom": 4.8, "centre_eV": -3.72, "lower_mark_eV": -6.8, "upper_mark_eV": -0.9}}, "states_at_the_fermi_level_per_eV_per_atom": 0.3, "mean_states_per_eV_per_atom_in_ranges_from_the_fermi_level": {"−1.5 to 0 eV": 0.71, "−0.3 to 0 eV": 0.52, "0 to 0.3 eV": 0.25, "0 to 1.5 eV": 0.42}, "shares_at_the_fermi_level_percent": {"O 2p": 50, "Ru 4d": 26, "Ag 4d": 20, "the rest": 4}, "states_at_the_fermi_level_per_eV_per_atom_of_its_element": {"Ag 4d": 0.32, "Ru 4d": 0.43, "O 2p": 0.23}}, "structure": {"origin_choice": 2, "cell": {"a": 10.085}, "sites": [["Ag", "16c", 0, 0, 0], ["Ru", "16d", 0.5, 0.5, 0.5], ["O", "8a", 0.125, 0.125, 0.125], ["O", "48f", 0.4311, 0.125, 0.125]], "relaxed_in": "r²SCAN", "starting_structure": "a guess, made by putting other elements into another crystal's structure, and relaxing or resizing it with learned potentials"}, "ground_state": {"method": "r²SCAN", "program": "our DFT code", "energy_above_hull_meV_per_atom": 0, "magnetic_order": "ferrimagnetic"}, "notes_on_the_results": {"notes": ["Within 1.5 eV of the Fermi level the density of states, per eV and atom and averaged over about 0.1 eV, is highest (0.96) at the lower end of that range. Within 1.5 eV of the Fermi level it is lowest (0.23) at +0.15 eV.", "The remaining notes are on the crystal's structure and ground state.", "In its magnetic order, a distortion strains the crystal by up to 0.4% and shifts atoms by up to 0.09 Å, which is averaged out in the structure that is given.", "The ground state leaves out spin–orbit coupling, which is strong on Ru, and can change or remove the moments, and with them the order and any gap."]}, "run_times": {"this_property": ["Our DFT code, r²SCAN single point with density of states (22 atoms, 6×6×6 k-mesh, 11×11×11 k-mesh for the density of states, spin-polarised): 85 s on 16 vCPUs (Intel Xeon)."]}}